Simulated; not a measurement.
{"subject": "a clean grain boundary", "material": "TiSi2 (C54)", "boundary": "(110) twin boundary", "method": "Plane-wave PAW DFT in our DFT code, at 0 K, without vibrations or spin–orbit coupling. The cell is a periodic bicrystal of 144 atoms, with two equivalent boundaries about 13 Å apart. r²SCAN relaxed its atoms (to 0.01 eV/Å, from a shaken start in place of the program's test for saddles) and its third vector, with the other two held at r²SCAN's bulk lattice. The boundary's energy is the bicrystal's excess over the perfect crystal, on the same k-points in the plane. The work of separation is the energy to part one boundary into two faces in the same repeat, so it has no plastic work and no larger reconstruction. The faces are as the cut leaves them, and may keep part of the boundary. r²SCAN relaxed the faces on a coarser mesh, and their energy is on the bicrystal's. The values in PBEsol and RPBE are single points on r²SCAN's structures, scaled evenly to each method's own bulk volume. The bicrystal's mesh has 48 k-points, a Gaussian smearing of 0.15 eV is extrapolated to none, and the smooth cutoff's middle is 450 eV in r²SCAN, 450 eV in PBEsol and 450 eV in RPBE. The search for lower electronic states was on for these energies.", "search": "Potentials only proposed the structures. 1,080 trials, many with annealing, varied the grains' slide and the boundary's number of atoms, in repeats of up to 2 coincidence cells, at the crystal's own composition. Most ran on the learned potential NEP89, and the learned potential PET-MAD ranked the best. The first two searches, which were independent, ended on the same energy. r²SCAN relaxed 4 candidates, and this is the lowest that ended soundly, or the simplest within 0.003 J/m² plus 0.7% of it. The cut is the weakest that the potential found among 113 flat and wavy ones, with the two weakest compared in r²SCAN.", "lab_check": "Our energies of conducting compounds' boundaries have no lab check, as we found no usable measurement.", "our_tests": "These are of samples from all our crystals. Of 62 boundaries searched again, about three times as long and from other seeds, 4 fell by 3 to 5% in energy and no other by over 1%. In 30, grains 1.7 times as thick changed the energy by 1.3% on average (at most 6.5%), and the excess volume by 0.03 Å (10% of its mean). Relaxing 13 again, with no symmetry and the program's own tolerances and test for saddles, left 12 within 0.5%, while one grain of the other transformed. On six, VASP's r²SCAN was within 3% of our DFT code's in the work of separation, and in the energy within 4%, or 0.003 J/m² for a twin of 0.02.", "doubts": ["Its work of separation is an upper bound, as a larger repeat or a further search may find a weaker cut.", "Some of these results are doubtful; see the notes after them."], "geometry": {"relation": "The upper grain is the lower one turned by 180° about the boundary's normal.", "disorientation_deg": 60, "lower_grain's_directions": {"x": "[001]", "y": "[1-10]"}, "r²SCAN_lattice_constants_A": [4.779, 8.228, 8.521], "space_group": "Fddd", "in_series": ["twins by 180° about the boundary's normal"]}, "boundary_energy_J_m2": {"r²SCAN": 0.934, "PBEsol": 1.074, "RPBE": 0.901}, "work_of_separation_J_m2": {"r²SCAN": 3.19, "PBEsol": 3.57, "RPBE": 2.73}, "agreement": "The methods agree on the sign of the boundary's energy, and span 19% of r²SCAN's value. The methods agree on the sign of the work of separation, and span 26% of r²SCAN's value.", "r²SCAN_form": {"about": "A bond joins unlike atoms within 3.47 Å, so any between like atoms go uncounted. An atom is disturbed if its nearest shells, of twelve or more atoms, lie, as a root mean square, over a tenth of the shortest bond from their places in either grain. A hole's radius is the distance from its middle to the nearest nucleus. Counts are for one boundary.", "excess_volume_A3_per_A2": 0.28, "repeat_in_coincidence_cells": 2, "repeat's_area_A2": 81.1, "the_boundary's_plane_is": "a mirror", "disturbed_atoms_per_nm2": 39.5, "net_bonds_missing_per_nm2": 6.2, "bonds_cut_in_separation_per_nm2": 29.6, "shortest_distances_A": {"bicrystal": {"Si–Si": 2.33, "Si–Ti": 2.53, "Ti–Ti": 3.12}, "bulk": {"Si–Si": 2.52, "Si–Ti": 2.55, "Ti–Ti": 3.19}}, "roomiest_hole's_radius_A": {"bicrystal": 2.33, "bulk": 1.74}}, "r²SCAN_sites": {"about": "The 12 most disturbed of the boundary's unlike sites, and then the bulk's.", "columns": ["element", "height_over_the_boundary_A", "in_each_repeat", "bonds", "shortest_bond_A", "mean_bond_A", "voronoi_volume_A3", "bader_charge_e"], "rows": [["Si", 0.0, 1, 5, 2.62, 2.74, 16.1, -0.85], ["Si", 0.0, 1, 6, 2.62, 2.98, 16.3, -0.38], ["Si", 1.2, 2, 4, 2.53, 2.57, 13.6, -0.61], ["Si", 1.16, 2, 4, 2.53, 2.57, 14.2, -0.65], ["Si", 1.17, 2, 4, 2.53, 2.57, 15.1, -0.63], ["Ti", 0.0, 1, 10, 2.58, 2.73, 15.3, 1.29], ["Ti", 0.0, 1, 10, 2.53, 2.7, 15.1, 1.26], ["Ti", 0.0, 1, 10, 2.56, 2.7, 15.0, 1.26], ["Ti", 0.0, 1, 11, 2.56, 2.77, 15.0, 1.29], ["Ti", 2.15, 2, 10, 2.53, 2.74, 15.5, 1.27], ["Ti", 2.27, 2, 9, 2.54, 2.63, 14.4, 1.24], ["Ti", 2.27, 2, 9, 2.53, 2.62, 14.2, 1.22], ["Ti", "bulk", null, 10, 2.55, 2.67, 14.0, 1.25], ["Si", "bulk", null, 5, 2.55, 2.67, 13.9, -0.62]]}, "r²SCAN_other_forms": [{"repeat_in_coincidence_cells": 1, "boundary_energy_J_m2": 0.946, "excess_volume_A3_per_A2": 0.18}, {"repeat_in_coincidence_cells": 2, "boundary_energy_J_m2": 0.946, "excess_volume_A3_per_A2": 0.23}], "r²SCAN_structure": {"about": "The relaxed bicrystal, in Cartesian Å. One boundary lies at z = 12.68, and the other at about 0.", "cell": [[8.521, 0.0, 0.0], [0.0, 9.515, 0.0], [0.0, 0.0, 25.356]], "atoms": ["Si 8.02 9.46 0.00", "Ti 5.37 4.69 0.00", "Ti 3.18 2.39 0.00", "Si 7.47 2.24 0.00", "Ti 5.39 9.48 0.00", "Ti 3.19 7.11 0.00", "Si 1.20 3.54 1.16", "Si 7.30 5.89 1.17", "Si 1.25 8.22 1.20", "Si 3.23 0.07 1.39", "Si 5.33 2.30 1.42", "Si 3.25 4.82 1.42", "Si 5.27 7.18 1.45", "Ti 1.03 1.15 2.15", "Ti 7.45 3.55 2.27", "Ti 7.45 8.24 2.27", "Ti 1.06 5.88 2.27", "Si 5.34 0.05 2.77", "Si 3.18 2.41 2.81", "Si 5.32 4.78 2.84", "Si 3.19 7.16 2.87", "Si 7.45 1.13 3.55", "Si 1.07 3.48 3.68", "Si 1.06 8.29 3.70", "Si 7.45 5.88 3.71", "Ti 5.32 2.38 4.22", "Ti 3.22 0.00 4.23", "Ti 3.20 4.77 4.25", "Ti 5.31 7.15 4.25", "Si 1.07 1.19 4.93", "Si 7.44 3.59 4.96", "Si 7.44 8.36 4.97", "Si 1.08 5.97 4.97", "Si 3.20 2.34 5.65", "Si 5.32 9.50 5.67", "Si 5.31 4.73 5.67", "Si 3.21 7.12 5.69", "Ti 7.46 1.19 6.31", "Ti 1.07 3.56 6.33", "Ti 7.45 5.95 6.35", "Ti 1.06 8.32 6.37", "Si 5.32 2.40 6.99", "Si 3.21 4.78 7.01", "Si 3.21 0.02 7.01", "Si 5.32 7.18 7.02", "Si 7.44 3.54 7.70", "Si 1.08 1.16 7.70", "Si 1.08 5.93 7.72", "Si 7.45 8.32 7.75", "Ti 3.21 2.37 8.42", "Ti 5.32 4.75 8.43", "Ti 5.30 9.51 8.44", "Ti 3.20 7.13 8.46", "Si 1.07 3.64 8.97", "Si 7.46 1.22 8.98", "Si 7.45 6.03 8.99", "Si 1.07 8.39 9.13", "Si 5.33 2.35 9.81", "Si 3.21 4.73 9.84", "Si 5.34 7.10 9.86", "Si 3.18 9.46 9.91", "Ti 7.46 3.63 10.41", "Ti 1.07 1.27 10.41", "Ti 1.07 5.97 10.41", "Ti 7.49 8.37 10.53", "Si 3.25 2.33 11.23", "Si 5.28 4.70 11.26", "Si 3.19 7.22 11.26", "Si 5.29 9.44 11.29", "Si 7.27 1.30 11.48", "Si 1.22 3.62 11.51", "Si 7.32 5.97 11.51", "Ti 3.15 4.83 12.68", "Ti 5.35 7.13 12.68", "Si 0.51 0.06 12.68", "Si 1.06 7.27 12.68", "Ti 3.13 0.03 12.68", "Ti 5.33 2.40 12.68", "Si 7.32 5.97 13.84", "Si 1.22 3.62 13.85", "Si 7.27 1.30 13.88", "Si 5.29 9.44 14.07", "Si 3.19 7.22 14.09", "Si 5.28 4.70 14.10", "Si 3.25 2.33 14.13", "Ti 7.49 8.37 14.82", "Ti 1.07 5.97 14.94", "Ti 1.07 1.27 14.95", "Ti 7.46 3.63 14.95", "Si 3.18 9.46 15.45", "Si 5.34 7.10 15.49", "Si 3.21 4.73 15.52", "Si 5.33 2.35 15.55", "Si 1.07 8.39 16.23", "Si 7.45 6.03 16.36", "Si 7.46 1.22 16.37", "Si 1.07 3.64 16.39", "Ti 3.20 7.13 16.90", "Ti 5.30 9.51 16.91", "Ti 5.32 4.75 16.92", "Ti 3.21 2.37 16.93", "Si 7.45 8.32 17.61", "Si 1.08 5.93 17.63", "Si 1.08 1.16 17.65", "Si 7.44 3.54 17.65", "Si 5.32 7.18 18.33", "Si 3.21 0.02 18.34", "Si 3.21 4.78 18.35", "Si 5.32 2.40 18.36", "Ti 1.06 8.32 18.98", "Ti 7.45 5.95 19.01", "Ti 1.07 3.56 19.02", "Ti 7.46 1.19 19.05", "Si 3.21 7.12 19.67", "Si 5.31 4.73 19.68", "Si 5.32 9.50 19.69", "Si 3.20 2.34 19.70", "Si 1.08 5.97 20.38", "Si 7.44 8.36 20.38", "Si 7.44 3.59 20.40", "Si 1.07 1.19 20.42", "Ti 5.31 7.15 21.10", "Ti 3.20 4.77 21.11", "Ti 3.22 0.00 21.12", "Ti 5.32 2.38 21.13", "Si 7.45 5.88 21.65", "Si 1.06 8.29 21.66", "Si 1.07 3.48 21.67", "Si 7.45 1.13 21.80", "Si 3.19 7.16 22.49", "Si 5.32 4.78 22.51", "Si 3.18 2.41 22.54", "Si 5.34 0.05 22.58", "Ti 1.06 5.88 23.09", "Ti 7.45 8.24 23.09", "Ti 7.45 3.55 23.09", "Ti 1.03 1.15 23.21", "Si 5.27 7.18 23.90", "Si 3.25 4.82 23.93", "Si 5.33 2.30 23.94", "Si 3.23 0.07 23.96", "Si 1.25 8.22 24.16", "Si 7.30 5.89 24.19", "Si 1.20 3.54 24.19"]}, "notes_on_the_results": {"doubts": ["Few or none of the search's random starts led straight to this form, so a lower one may well exist.", "In r²SCAN, PBEsol and RPBE the cleaved cell is spin-polarised."]}, "run_times": ["search for the boundary's low forms, on the learned potential NEP89 (in LAMMPS) and the learned potential PET-MAD, 2 runs: 760 to 867 s each on 16 vCPUs (AMD EPYC).", "r²SCAN relaxation of the bulk, in our DFT code (6 atoms): 95 s on 16 vCPUs (AMD EPYC).", "r²SCAN relaxation of one form of the boundary, with single points of it and of the perfect crystal, in our DFT code, 2 runs (72 atoms): 144 to 162 s each on 16 vCPUs (AMD EPYC).", "r²SCAN relaxation of one form of the boundary, with single points of it and of the perfect crystal, in our DFT code, 2 runs (144 atoms): 207 to 237 s each on 32 vCPUs (AMD EPYC).", "r²SCAN single points of the bicrystal and the perfect crystal, in our DFT code, 2 runs (144 atoms): 399 to 422 s each on 32 vCPUs (AMD EPYC).", "search for the weakest cut, on the learned potential PET-MAD (144 atoms): 129 s on 16 vCPUs (AMD EPYC).", "r²SCAN relaxation and single point of the cleaved cell, in our DFT code, 2 runs (144 atoms): 988 to 2,183 s each on 32 vCPUs (AMD EPYC).", "PBEsol relaxation of the bulk, in our DFT code (6 atoms): 78 s on 16 vCPUs (AMD EPYC).", "PBEsol single points of the bicrystal and the perfect crystal, in our DFT code (144 atoms): 204 s on 32 vCPUs (AMD EPYC).", "PBEsol single point of the cleaved cell, in our DFT code (144 atoms): 570 s on 32 vCPUs (AMD EPYC).", "RPBE relaxation of the bulk, in our DFT code (6 atoms): 65 s on 16 vCPUs (AMD EPYC).", "RPBE single points of the bicrystal and the perfect crystal, in our DFT code (144 atoms): 186 s on 32 vCPUs (AMD EPYC).", "RPBE single point of the cleaved cell, in our DFT code (144 atoms): 393 s on 32 vCPUs (AMD EPYC).", "r²SCAN single points of the bicrystal and the perfect crystal, in our DFT code (72 atoms): 285 s on 16 vCPUs (AMD EPYC)."]}